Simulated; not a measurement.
{"material": "Fm-3m CsH(111) on C2/c NdNbO₄(22-1)", "family": "junctions of semiconductors and insulators", "design": {"substrate": "NdNbO4", "film": "CsH", "fit": 1}, "method": "One abrupt interface between two stoichiometric slabs in vacuum, at 0 K, with the film strained to the substrate. Indices are on the axes of each space group's standard setting. Each crystal was relaxed beforehand in r²SCAN+rVV10 in VASP. The learned potential PET-MAD ranked its faces and endings, and with D3 chose the arrangement, and but for magnetic metals and some other magnets set the film's thinning and inner displacements and each slab's far face, which DFT holds as they are. r²SCAN+rVV10 in our DFT code (PAW, 480 eV, dipole correction) relaxed up to 6 Å on each side of the interface, and the same atoms of each slab alone, for up to three pairs of endings. The values are those of the pair with the highest work of separation less the cost of its two cuts, which is the potential's less what the bare slabs gain in DFT. Band edges are those of the unstrained bulk crystals in HSE06, plus any spin–orbit shift from r²SCAN in VASP, lined up by the atoms' potentials in each slab's middle, and followed to the interface along any field there.", "check_against_measurements": {"summary": "The valence offsets were compared with published measurements on 103 pairs, whatever face was measured, and the conduction offsets on 40, many of them derived from measured gaps. They were 0.91 and 0.93 eV off (root mean square). Half of the valence offsets were within 0.38 eV, but 19 missed by over 1 eV, and the worst by 3.9 eV. Sorted afterwards, those with a face that is said to be made neutral by a partly filled plane, or with a warning of a field, did no better than predicting no change, and those with a gap of over 6 eV were about 1.2 eV off. The work and the dipole are unchecked. About a fifth of the library was added after this comparison: most of its magnets, ordered alloys and semimetals, every crystal of over 24 atoms, and those with Pr, Nd or a noble gas.", "properties": {"valence offset": {"bar": "missed, with a mean error in a change of 0.92 eV, against a bar of 0.35 and 1.76 for predicting no change", "least_change_taken_as_resolved": "0.95 eV"}, "conduction offset": {"bar": "missed, with a mean error in a change of 0.70 eV, against a bar of 0.35 and 1.42 for predicting no change", "least_change_taken_as_resolved": "0.95 eV"}}}, "known_limit": "Our DFT code often warns that a k-mesh, which is shifted off Γ, lacks the crystal's symmetry. For 107 bulk crystals with that warning, the HSE06 gaps were within 0.1 eV of VASP's. Its effect on the slabs is untested.", "warnings": ["The 4f electrons of Nd are held in the core, as for a trivalent atom, by pslibrary's PAW files with an added f projector that was set by agreement with VASP.", "In real NdNbO₄, 4f levels can lie inside this gap, which may then be narrower by half an eV or more, and neither code has them.", "Nothing tests how far the two crystals would react in time, or whether this interface could be grown. Other faces, endings or oxygen contents can give very different values."], "caution": "Some of these results are doubtful; see the notes after them.", "substrate": {"formula": "NdNbO4", "space_group": "C2/c", "lattice_lengths_A": [7.228, 11.286, 5.157], "face": "(22-1)", "cells_in_the_ending": 1, "outer_planes_before_relaxing": "O, O₃ at 1.1 Å, Nd₂Nb₂ at 1.7 Å, O₃ at 2.3 Å", "on_the_relaxed_bare_face": "each element's outermost atom lies at a depth of 0.0 Å for O, 1.6 Å for Nb and 1.8 Å for Nd", "hse06_gap_eV": 5.18, "r2scan_rvv10_gap_without_spin_orbit_coupling_eV": 4.12, "spin_orbit_coupling_included": true, "bare_ionisation_energy_eV": 7.86, "bare_electron_affinity_eV": 2.67}, "film": {"formula": "CsH", "space_group": "Fm-3m", "lattice_lengths_A": [6.315, 6.315, 6.315], "face": "(111)", "cells_in_the_ending": 2, "outer_planes_before_relaxing": "Cs, H₂ at 1.8 Å", "on_the_relaxed_bare_face": "each element's outermost atom lies at a depth of 0.0 Å for Cs and 1.3 Å for H", "note": "The lattice lengths are the unstrained crystal's, and the bare levels the strained film's.", "hse06_gap_eV": 3.22, "r2scan_rvv10_gap_without_spin_orbit_coupling_eV": 2.56, "spin_orbit_coupling_included": true, "bare_ionisation_energy_eV": 2.37, "bare_electron_affinity_eV": -0.85}, "fit": "6 cells of CsH(111) on 2 of NdNbO₄(22-1), with [11-2] along [102], in 104.3 Å² and 204 atoms; the film is strained by +1.9% and −1.2% in the plane and −0.2% along its normal", "values": {"valence_offset_eV": 4.65, "conduction_offset_eV": 2.68, "work_of_separation_J_per_m2": 0.22, "shortest_distance_across_A": 2.93, "interface_dipole_eV": -0.84, "alignment": "staggered (type II), with the lower conduction edge in NdNbO₄ and the higher valence edge in CsH"}, "standard_errors": {"valence_offset_eV": 0.2, "conduction_offset_eV": 0.2, "interface_dipole_eV": 0.2}, "definitions": {"valence_offset_eV": "The film's valence edge less the substrate's.", "conduction_offset_eV": "The film's conduction edge less the substrate's.", "work_of_separation_J_per_m2": "The energy to part the interface into two relaxed slabs, with the film still strained.", "shortest_distance_across_A": "The shortest distance between an atom of the substrate and one of the film.", "interface_dipole_eV": "How far joining raises the film's levels against the substrate's, from where a common vacuum level puts them.", "standard_errors": "Rough allowances for tied endings, a field in a slab, charge in r²SCAN's bands or a semimetal's gap on the k-mesh. They aren't statistical, and leave out the method's own error."}, "search": ["the learned potential PET-MAD, with D3's dispersion, relaxed 32 placings, and has a work of separation of 0.34 J/m² for this one", "NdNbO₄ ends, before relaxing and in one cell of its face, in O, O₃ at 1.1 Å, Nd₂Nb₂ at 1.7 Å, O₃ at 2.3 Å", "CsH(111) is made neutral by a partly filled outer plane, and ends, before relaxing and in 2 cells of its face, in Cs, H₂ at 1.8 Å", "the potential has no spin, and was given La in place of Nd"], "other_endings": [], "bonding": "shortest distance across 2.93 Å (Cs–O, the film's atom first); contacts within 1.17 times their covalent radii and 0.7 Å of both atoms' shortest: Cs–O 4.8 per nm² at 2.93–3.51 Å", "structure": {"cell_A": [[-0.242, 7.782, 0.0], [-13.402, 0.0, 0.0], [0.0, 0.0, 51.84]], "symbols": "O O O O Nb Nd Nd Nb O O O O O O O O Nb Nd Nd Nb O O O O O O O O Nb Nd Nd Nb O O O O O O O O Nb Nd Nd Nb O O O O O O O O Nb Nd Nd Nb O O O O O O O O Nb Nd Nd Nb O O O O O O O O Nb Nd Nd Nb O O O O O O O O Nb Nd Nd Nb O O O O O O O O Nb Nd Nd Nb O O O O O O O O Nb Nd Nd Nb O O O O O O O O Nb Nd Nd Nb O O O O O O O O Nb Nd Nd Nb O O O O Cs H H Cs Cs H H Cs Cs H H Cs Cs H H Cs Cs H H Cs Cs H H Cs Cs H H Cs Cs H H Cs Cs H H Cs Cs H H Cs Cs H H Cs Cs H H Cs Cs H H Cs Cs H H Cs Cs H H Cs", "substrate_atoms": 144, "positions_from_the_learned_potential_A": [[-4.82, 7.75, 6.55], [-6.32, 2.54, 7.46], [-1.89, 0.5, 7.62], [-2.15, 3.83, 7.75], [-1.25, 2.19, 8.17], [-4.5, 3.94, 8.24], [-1.24, 6.12, 8.29], [-4.17, 0.11, 8.24], [-3.57, 6.19, 8.65], [-3.75, 1.92, 8.94], [-6.14, 7.51, 8.98], [-6.47, 4.5, 9.55], [-1.02, 1.92, 10.0], [-1.65, 6.45, 10.57], [-3.95, 4.38, 10.6], [-4.14, 7.78, 10.96], [-3.36, 6.1, 11.25], [-6.35, 0.3, 11.29], [-3.0, 2.23, 11.37], [-6.28, 4.2, 11.38], [-5.47, 2.53, 11.82], [-5.68, 5.9, 11.99], [-1.3, 3.94, 12.0], [-1.61, 0.72, 12.73], [-3.14, 5.88, 13.08], [-3.46, 2.72, 13.73], [-5.75, 0.65, 13.75], [-6.0, 4.1, 13.98], [-5.19, 2.39, 14.3], [-1.75, 4.35, 14.4], [-5.08, 6.29, 14.45], [-1.39, 0.46, 14.55], [-0.82, 6.54, 14.87], [-0.83, 2.21, 15.1], [-3.12, 0.14, 15.12], [-3.68, 4.76, 15.77], [-4.97, 2.13, 16.12], [-5.53, 6.75, 16.77], [-1.12, 4.69, 16.79], [-1.13, 0.36, 17.02], [-0.56, 6.43, 17.34], [-3.58, 0.6, 17.44], [-0.2, 2.55, 17.49], [-3.46, 4.5, 17.59], [-2.65, 2.8, 17.91], [-2.9, 6.25, 18.14], [-5.19, 4.18, 18.16], [-5.51, 1.02, 18.8], [-0.34, 6.17, 19.16], [-0.66, 2.95, 19.91], [-3.01, 1.0, 19.93], [-3.19, 4.39, 20.09], [-2.39, 2.71, 20.49], [-5.65, 4.68, 20.48], [-2.29, 6.61, 20.57], [-5.28, 0.8, 20.63], [-4.76, 6.89, 20.98], [-4.72, 2.53, 21.28], [-0.27, 0.43, 21.35], [-0.94, 4.99, 21.91], [-2.18, 2.39, 22.34], [-2.74, 7.16, 22.91], [-4.96, 5.0, 22.99], [-5.07, 0.72, 23.2], [-4.47, 6.81, 23.6], [-0.69, 0.81, 23.58], [-4.14, 2.96, 23.62], [-0.74, 4.72, 23.73], [-6.49, 3.06, 24.15], [-6.81, 6.41, 24.33], [-2.37, 4.37, 24.48], [-4.1, 6.97, 25.3], [-11.52, 7.75, 6.55], [-13.02, 2.54, 7.46], [-8.59, 0.5, 7.62], [-8.85, 3.83, 7.75], [-7.95, 2.19, 8.17], [-11.2, 3.94, 8.24], [-7.95, 6.12, 8.29], [-10.87, 0.11, 8.24], [-10.28, 6.19, 8.65], [-10.45, 1.92, 8.94], [-12.84, 7.51, 8.98], [-13.17, 4.5, 9.55], [-7.72, 1.92, 10.0], [-8.35, 6.45, 10.57], [-10.65, 4.38, 10.6], [-10.84, 7.78, 10.96], [-10.06, 6.1, 11.25], [-13.06, 0.3, 11.29], [-9.7, 2.23, 11.37], [-12.98, 4.2, 11.38], [-12.17, 2.53, 11.82], [-12.38, 5.9, 11.99], [-8.0, 3.94, 12.0], [-8.31, 0.72, 12.73], [-9.85, 5.88, 13.08], [-10.16, 2.72, 13.73], [-12.45, 0.65, 13.75], [-12.7, 4.1, 13.98], [-11.89, 2.39, 14.3], [-8.45, 4.35, 14.4], [-11.78, 6.29, 14.45], [-8.1, 0.46, 14.55], [-7.52, 6.54, 14.87], [-7.53, 2.21, 15.1], [-9.83, 0.14, 15.12], [-10.38, 4.76, 15.77], [-11.67, 2.13, 16.12], [-12.23, 6.75, 16.77], [-7.82, 4.69, 16.79], [-7.83, 0.36, 17.02], [-7.26, 6.43, 17.34], [-10.28, 0.6, 17.44], [-6.9, 2.55, 17.49], [-10.17, 4.5, 17.59], [-9.35, 2.8, 17.91], [-9.6, 6.25, 18.14], [-11.9, 4.18, 18.16], [-12.21, 1.02, 18.8], [-7.04, 6.17, 19.16], [-7.37, 2.96, 19.91], [-9.72, 1.0, 19.93], [-9.9, 4.37, 20.1], [-9.08, 2.7, 20.49], [-12.36, 4.67, 20.5], [-9.0, 6.6, 20.58], [-11.97, 0.8, 20.62], [-11.45, 6.9, 20.98], [-11.44, 2.51, 21.33], [-7.0, 0.45, 21.3], [-7.63, 5.0, 21.91], [-8.89, 2.4, 22.34], [-9.47, 7.18, 22.97], [-11.63, 5.0, 22.96], [-11.75, 0.72, 23.41], [-11.18, 6.76, 23.69], [-7.4, 0.82, 23.55], [-10.84, 2.98, 23.65], [-7.38, 4.72, 23.73], [-13.23, 3.09, 24.16], [-13.51, 6.38, 24.35], [-8.99, 4.33, 24.48], [-10.8, 6.67, 25.4], [-10.7, 3.63, 45.29], [-10.61, 1.56, 43.51], [-12.94, 4.92, 43.95], [-10.72, 6.65, 42.19], [-12.84, 2.63, 41.73], [-10.62, 4.06, 40.1], [-12.73, 0.0, 40.16], [-10.51, 1.39, 38.32], [-12.86, 5.29, 38.32], [-10.67, 6.58, 36.5], [-12.78, 2.69, 36.5], [-10.59, 3.99, 34.68], [-12.7, 0.1, 34.68], [-10.47, 1.47, 33.01], [-12.81, 5.21, 33.1], [-10.58, 6.61, 31.32], [-12.79, 2.73, 30.77], [-10.65, 4.4, 29.18], [-12.83, 7.77, 29.83], [-12.86, 5.93, 27.73], [-6.23, 3.63, 45.29], [-6.14, 1.56, 43.51], [-8.47, 4.92, 43.95], [-6.26, 6.65, 42.19], [-8.37, 2.63, 41.73], [-6.15, 4.06, 40.1], [-8.26, 0.0, 40.16], [-6.04, 1.39, 38.32], [-8.39, 5.29, 38.32], [-6.2, 6.58, 36.5], [-8.31, 2.69, 36.5], [-6.12, 3.99, 34.68], [-8.23, 0.1, 34.68], [-6.03, 1.46, 32.97], [-8.35, 5.2, 33.07], [-6.21, 6.61, 31.23], [-8.38, 2.67, 30.67], [-6.24, 4.32, 29.15], [-8.42, 7.72, 29.62], [-8.52, 5.74, 27.53], [-1.77, 3.63, 45.29], [-1.67, 1.56, 43.51], [-4.0, 4.92, 43.95], [-1.79, 6.65, 42.19], [-3.9, 2.63, 41.73], [-1.68, 4.06, 40.1], [-3.79, 0.0, 40.16], [-1.57, 1.39, 38.32], [-3.93, 5.29, 38.32], [-1.73, 6.58, 36.5], [-3.85, 2.69, 36.5], [-1.65, 3.99, 34.68], [-3.77, 0.1, 34.68], [-1.57, 1.5, 33.01], [-3.92, 5.2, 33.04], [-1.65, 6.62, 31.38], [-3.87, 2.68, 30.79], [-1.57, 4.36, 29.32], [-3.85, 7.72, 29.84], [-3.86, 5.59, 27.9]], "relaxed_positions_A": [[-4.82, 7.75, 6.55], [-6.32, 2.54, 7.46], [-1.89, 0.5, 7.62], [-2.15, 3.83, 7.75], [-1.25, 2.19, 8.17], [-4.5, 3.94, 8.24], [-1.24, 6.12, 8.29], [-4.17, 0.11, 8.24], [-3.57, 6.19, 8.65], [-3.75, 1.92, 8.94], [-6.14, 7.51, 8.98], [-6.47, 4.5, 9.55], [-1.02, 1.92, 10.0], [-1.65, 6.45, 10.57], [-3.95, 4.38, 10.6], [-4.14, 7.78, 10.96], [-3.36, 6.1, 11.25], [-6.35, 0.3, 11.29], [-3.0, 2.23, 11.37], [-6.28, 4.2, 11.38], [-5.47, 2.53, 11.82], [-5.68, 5.9, 11.99], [-1.3, 3.94, 12.0], [-1.61, 0.72, 12.73], [-3.14, 5.88, 13.08], [-3.46, 2.72, 13.73], [-5.75, 0.65, 13.75], [-6.0, 4.1, 13.98], [-5.19, 2.39, 14.3], [-1.75, 4.35, 14.4], [-5.08, 6.29, 14.45], [-1.39, 0.46, 14.55], [-0.82, 6.54, 14.87], [-0.83, 2.21, 15.1], [-3.12, 0.14, 15.12], [-3.68, 4.76, 15.77], [-4.97, 2.13, 16.12], [-5.53, 6.75, 16.77], [-1.12, 4.69, 16.79], [-1.13, 0.36, 17.02], [-0.56, 6.43, 17.34], [-3.58, 0.6, 17.44], [-0.2, 2.55, 17.49], [-3.46, 4.5, 17.59], [-2.65, 2.8, 17.91], [-2.9, 6.25, 18.14], [-5.19, 4.18, 18.16], [-5.51, 1.02, 18.8], [-0.34, 6.17, 19.16], [-0.63, 2.96, 19.84], [-2.94, 0.97, 19.86], [-3.18, 4.38, 20.07], [-2.36, 2.69, 20.44], [-5.64, 4.66, 20.46], [-2.28, 6.58, 20.55], [-5.26, 0.76, 20.62], [-4.71, 6.84, 20.87], [-4.7, 2.52, 21.21], [-0.26, 0.39, 21.27], [-0.93, 4.97, 21.8], [-2.16, 2.36, 22.29], [-2.72, 7.14, 22.86], [-4.96, 4.96, 22.85], [-5.03, 0.68, 23.13], [-4.46, 6.74, 23.54], [-0.65, 0.76, 23.49], [-4.17, 2.94, 23.5], [-0.76, 4.68, 23.63], [-6.52, 3.02, 24.03], [-6.82, 6.37, 24.21], [-2.41, 4.33, 24.33], [-4.12, 6.83, 25.24], [-11.52, 7.75, 6.55], [-13.02, 2.54, 7.46], [-8.59, 0.5, 7.62], [-8.85, 3.83, 7.75], [-7.95, 2.19, 8.17], [-11.2, 3.94, 8.24], [-7.95, 6.12, 8.29], [-10.87, 0.11, 8.24], [-10.28, 6.19, 8.65], [-10.45, 1.92, 8.94], [-12.84, 7.51, 8.98], [-13.17, 4.5, 9.55], [-7.72, 1.92, 10.0], [-8.35, 6.45, 10.57], [-10.65, 4.38, 10.6], [-10.84, 7.78, 10.96], [-10.06, 6.1, 11.25], [-13.06, 0.3, 11.29], [-9.7, 2.23, 11.37], [-12.98, 4.2, 11.38], [-12.17, 2.53, 11.82], [-12.38, 5.9, 11.99], [-8.0, 3.94, 12.0], [-8.31, 0.72, 12.73], [-9.85, 5.88, 13.08], [-10.16, 2.72, 13.73], [-12.45, 0.65, 13.75], [-12.7, 4.1, 13.98], [-11.89, 2.39, 14.3], [-8.45, 4.35, 14.4], [-11.78, 6.29, 14.45], [-8.1, 0.46, 14.55], [-7.52, 6.54, 14.87], [-7.53, 2.21, 15.1], [-9.83, 0.14, 15.12], [-10.38, 4.76, 15.77], [-11.67, 2.13, 16.12], [-12.23, 6.75, 16.77], [-7.82, 4.69, 16.79], [-7.83, 0.36, 17.02], [-7.26, 6.43, 17.34], [-10.28, 0.6, 17.44], [-6.9, 2.55, 17.49], [-10.17, 4.5, 17.59], [-9.35, 2.8, 17.91], [-9.6, 6.25, 18.14], [-11.9, 4.18, 18.16], [-12.21, 1.02, 18.8], [-7.04, 6.17, 19.16], [-7.34, 2.96, 19.84], [-9.66, 0.97, 19.86], [-9.9, 4.37, 20.08], [-9.05, 2.69, 20.45], [-12.35, 4.65, 20.48], [-9.0, 6.58, 20.56], [-11.94, 0.76, 20.61], [-11.41, 6.84, 20.87], [-11.42, 2.5, 21.25], [-7.0, 0.4, 21.24], [-7.64, 4.97, 21.79], [-8.87, 2.36, 22.29], [-9.44, 7.14, 22.9], [-11.64, 4.96, 22.85], [-11.72, 0.68, 23.28], [-11.16, 6.71, 23.61], [-7.36, 0.76, 23.47], [-10.87, 2.94, 23.53], [-7.42, 4.68, 23.62], [-13.24, 3.04, 24.04], [-13.51, 6.35, 24.24], [-9.06, 4.31, 24.33], [-10.82, 6.63, 25.32], [-10.72, 3.65, 45.28], [-10.62, 1.58, 43.5], [-12.95, 4.94, 43.93], [-10.74, 6.67, 42.18], [-12.86, 2.65, 41.72], [-10.63, 4.09, 40.08], [-12.74, 0.03, 40.15], [-10.52, 1.42, 38.31], [-12.88, 5.31, 38.31], [-10.68, 6.61, 36.49], [-12.8, 2.72, 36.49], [-10.6, 4.01, 34.67], [-12.72, 0.12, 34.67], [-10.5, 1.47, 32.87], [-12.82, 5.27, 32.96], [-10.61, 6.63, 31.22], [-12.78, 2.74, 30.83], [-10.64, 4.33, 29.0], [-12.85, 7.81, 29.58], [-12.83, 5.8, 27.63], [-6.25, 3.65, 45.28], [-6.15, 1.58, 43.5], [-8.48, 4.94, 43.93], [-6.27, 6.67, 42.18], [-8.39, 2.65, 41.72], [-6.17, 4.09, 40.08], [-8.27, 0.03, 40.15], [-6.06, 1.42, 38.31], [-8.41, 5.31, 38.31], [-6.22, 6.61, 36.49], [-8.33, 2.72, 36.49], [-6.14, 4.01, 34.67], [-8.25, 0.12, 34.67], [-6.05, 1.47, 32.84], [-8.38, 5.26, 32.92], [-6.21, 6.62, 31.18], [-8.37, 2.7, 30.76], [-6.25, 4.28, 29.02], [-8.42, 7.78, 29.4], [-8.5, 5.66, 27.48], [-1.78, 3.65, 45.28], [-1.69, 1.58, 43.5], [-4.02, 4.94, 43.93], [-1.81, 6.67, 42.18], [-3.92, 2.65, 41.72], [-1.7, 4.09, 40.08], [-3.81, 0.03, 40.15], [-1.59, 1.42, 38.31], [-3.94, 5.31, 38.31], [-1.75, 6.61, 36.49], [-3.86, 2.72, 36.49], [-1.67, 4.01, 34.67], [-3.78, 0.12, 34.67], [-1.58, 1.5, 32.88], [-3.93, 5.26, 32.91], [-1.65, 6.63, 31.29], [-3.86, 2.68, 30.86], [-1.56, 4.3, 29.16], [-3.88, 7.77, 29.6], [-3.88, 5.53, 27.86]], "largest_force_eV_per_A": 0.045}, "notes_on_the_results": {"warnings": ["The slab of CsH carries a field, by which its levels are put 0.13 eV higher at the interface than in its middle. The values are less sure for that.", "CsH's bare levels, and so the dipole, are those of its partly filled plane, and may be far from a real surface's. So may the line-up, where the crystals hardly bond.", "In r²SCAN's narrower gaps the two crystals' bands overlap, so charge that passes between them may make the offsets too small."]}, "run_times": ["structure search with the learned potential PET-MAD and D3 (204 atoms): 508 s on 16 vCPUs (AMD EPYC).", "r²SCAN+rVV10 potentials and edges of a bulk crystal in our DFT code, 2 runs (2 to 12 atoms): 3 to 11 s each on 16 vCPUs (AMD EPYC, Intel Xeon).", "HSE06 band edges of a bulk crystal in our DFT code (12 atoms): 70 s on 16 vCPUs (AMD EPYC).", "HSE06 band edges of a bulk crystal in our DFT code (2 atoms): 4 s on 16 vCPUs (AMD EPYC).", "r²SCAN+rVV10 relaxation of a slab in our DFT code, 3 runs (60 to 204 atoms): 45 to 671 s each on 16 vCPUs (AMD EPYC).", "r²SCAN+rVV10 single point of a slab in our DFT code, 3 runs (60 to 204 atoms): 20 to 380 s each on 16 vCPUs (AMD EPYC)."]}